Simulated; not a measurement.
{"series": "Rh clusters on graphene", "what_changes": "the number of atoms", "about": "These values are gathered from the members' own records, and the series may have further members that aren't given here. A pair of members is compared in the methods that have both. The methods disagree on it if two put it in opposite orders, each by more than any stated margin, and it's otherwise too close to tell if one is within that margin. Signs are counted likewise. A percentage is null where the mean size is within the margin. Agreement between methods doesn't show that they're right.", "quantities": [{"quantity": "heaped less flat, for the whole cluster (positive if flat is lower), in eV", "methods_and_checks": ["Slab DFT in our DFT code, on the lowest flat and heaped clusters that a search with learned potentials and DFT found. Each semilocal method relaxed those, and any hybrid's or VASP's values are single points. A positive binding is a gain. One that breaks or much stretches a bond of the slab counts as reacted, and is used only where no other was found, or where most clusters react. A cluster is heaped if an atom sits on top of others, or stands over 1.2 Å above one and clearly further from the slab, so an upright one counts. Any other is called flat, and can be tilted, puckered or even three-dimensional. Either may be a saddle. This method missed our own marks against measurements. In r²SCAN+rVV10, dimers' binding on metals had a median error of 47% (0.09 eV; always guessing the measured median gives 34%), too strong in 6 of 14, with the right sign in 10 of 11 changes over 0.1 eV. Lone atoms' binding, nearly all on metals, had a median error of 26% (0.53 eV; always guessing the measured median gives 15%), too strong in 21 of 26, with the right sign in 48 of 62 changes over 0.1 eV. Whether the flat cluster of six is the lower gave the observed wetting in 50 of 59 pairs, and wrongly said 'wets' in 9 and 'does not wet' in 0, while guessing that metals alone are wetted gets 50. No nitride, silica or passivated face was among these. The search can miss a form's lowest cluster, and the slab, its mesh or a sheet's cell can be too small. A search of twice the effort from another seed, on 25 random pairs whose surface mostly stays intact, ended over 0.1 eV lower for 8 of 129 structures and as much higher for 1 (by at most 1.2 eV, or 11% of that one's binding against free atoms). It found 6 forms that the first hadn't, and missed 3. With a denser mesh (and a metal one layer thicker) or a wider sheet, the binding per atom of 12 clusters of four against free atoms moved by at most 0.09 eV (2%). Heaped less flat moved by at most 0.11 eV (10% of its mean size), but for one case whose new search missed the lowest heap, by 2.0 eV."], "members": [{"member": "2 atoms", "r²SCAN+rVV10": 0.54, "PBEsol": 0.85, "rev-vdW-DF2": 0.7}, {"member": "3 atoms", "r²SCAN+rVV10": 0.12, "PBEsol": 0.43, "rev-vdW-DF2": 0.25}, {"member": "4 atoms", "r²SCAN+rVV10": -0.73, "PBEsol": -0.72, "rev-vdW-DF2": -0.75, "r²SCAN+rVV10 in VASP": -0.73}, {"member": "5 atoms", "r²SCAN+rVV10": -1.16, "PBEsol": -0.6, "rev-vdW-DF2": -0.81}, {"member": "6 atoms", "r²SCAN+rVV10": -1.68, "PBEsol": -0.61, "rev-vdW-DF2": -0.9}], "agreement": {"margin": 0.05, "all methods": {"on_each_member's_sign": {"agree": 5, "disagree": 0}, "on_each_pair's_order": {"agree": 7, "disagree": 2, "too_close_to_tell": 1}}, "PBEsol against r²SCAN+rVV10": {"on_each_member's_sign": {"agree": 5, "disagree": 0}, "on_each_pair's_order": {"agree": 7, "disagree": 2, "too_close_to_tell": 1}, "mean_difference": 0.452, "mean_absolute_difference_as_percent_of_the_mean_size": 53.4, "mean_absolute_difference_in_changes_between_members_as_percent_of_their_mean_size": 41.4}, "rev-vdW-DF2 against r²SCAN+rVV10": {"on_each_member's_sign": {"agree": 5, "disagree": 0}, "on_each_pair's_order": {"agree": 10, "disagree": 0}, "mean_difference": 0.28, "mean_absolute_difference_as_percent_of_the_mean_size": 34.0, "mean_absolute_difference_in_changes_between_members_as_percent_of_their_mean_size": 31.8}}}, {"quantity": "binding of the last atom, against a lone adatom, in eV", "methods_and_checks": ["Slab DFT in our DFT code, on the lowest flat and heaped clusters that a search with learned potentials and DFT found. Each semilocal method relaxed those, and any hybrid's or VASP's values are single points. A positive binding is a gain. One that breaks or much stretches a bond of the slab counts as reacted, and is used only where no other was found, or where most clusters react. A cluster is heaped if an atom sits on top of others, or stands over 1.2 Å above one and clearly further from the slab, so an upright one counts. Any other is called flat, and can be tilted, puckered or even three-dimensional. Either may be a saddle. This method missed our own marks against measurements. In r²SCAN+rVV10, dimers' binding on metals had a median error of 47% (0.09 eV; always guessing the measured median gives 34%), too strong in 6 of 14, with the right sign in 10 of 11 changes over 0.1 eV. Lone atoms' binding, nearly all on metals, had a median error of 26% (0.53 eV; always guessing the measured median gives 15%), too strong in 21 of 26, with the right sign in 48 of 62 changes over 0.1 eV. Whether the flat cluster of six is the lower gave the observed wetting in 50 of 59 pairs, and wrongly said 'wets' in 9 and 'does not wet' in 0, while guessing that metals alone are wetted gets 50. No nitride, silica or passivated face was among these. The search can miss a form's lowest cluster, and the slab, its mesh or a sheet's cell can be too small. A search of twice the effort from another seed, on 25 random pairs whose surface mostly stays intact, ended over 0.1 eV lower for 8 of 129 structures and as much higher for 1 (by at most 1.2 eV, or 11% of that one's binding against free atoms). It found 6 forms that the first hadn't, and missed 3. With a denser mesh (and a metal one layer thicker) or a wider sheet, the binding per atom of 12 clusters of four against free atoms moved by at most 0.09 eV (2%). Heaped less flat moved by at most 0.11 eV (10% of its mean size), but for one case whose new search missed the lowest heap, by 2.0 eV."], "members": [{"member": "2 atoms", "r²SCAN+rVV10": 1.4, "PBEsol": 1.13, "rev-vdW-DF2": 1.27}, {"member": "3 atoms", "r²SCAN+rVV10": 1.95, "PBEsol": 1.87, "rev-vdW-DF2": 1.83}, {"member": "4 atoms", "r²SCAN+rVV10": 2.71, "PBEsol": 2.43, "rev-vdW-DF2": 2.46}, {"member": "5 atoms", "r²SCAN+rVV10": 2.29, "PBEsol": 2.27, "rev-vdW-DF2": 2.33}, {"member": "6 atoms", "r²SCAN+rVV10": 2.79, "PBEsol": 2.37, "rev-vdW-DF2": 2.38}], "agreement": {"margin": 0.05, "all methods": {"on_each_member's_sign": {"agree": 5, "disagree": 0}, "on_each_pair's_order": {"agree": 8, "disagree": 1, "too_close_to_tell": 1}}, "PBEsol against r²SCAN+rVV10": {"on_each_member's_sign": {"agree": 5, "disagree": 0}, "on_each_pair's_order": {"agree": 9, "disagree": 1}, "mean_difference": -0.214, "mean_absolute_difference_as_percent_of_the_mean_size": 9.6, "mean_absolute_difference_in_changes_between_members_as_percent_of_their_mean_size": 28.2}, "rev-vdW-DF2 against r²SCAN+rVV10": {"on_each_member's_sign": {"agree": 5, "disagree": 0}, "on_each_pair's_order": {"agree": 8, "disagree": 1, "too_close_to_tell": 1}, "mean_difference": -0.174, "mean_absolute_difference_as_percent_of_the_mean_size": 8.5, "mean_absolute_difference_in_changes_between_members_as_percent_of_their_mean_size": 29.1}}}, {"quantity": "energy per atom over the bulk metal, in eV", "methods_and_checks": ["Slab DFT in our DFT code, on the lowest flat and heaped clusters that a search with learned potentials and DFT found. Each semilocal method relaxed those, and any hybrid's or VASP's values are single points. A positive binding is a gain. One that breaks or much stretches a bond of the slab counts as reacted, and is used only where no other was found, or where most clusters react. A cluster is heaped if an atom sits on top of others, or stands over 1.2 Å above one and clearly further from the slab, so an upright one counts. Any other is called flat, and can be tilted, puckered or even three-dimensional. Either may be a saddle. This method missed our own marks against measurements. In r²SCAN+rVV10, dimers' binding on metals had a median error of 47% (0.09 eV; always guessing the measured median gives 34%), too strong in 6 of 14, with the right sign in 10 of 11 changes over 0.1 eV. Lone atoms' binding, nearly all on metals, had a median error of 26% (0.53 eV; always guessing the measured median gives 15%), too strong in 21 of 26, with the right sign in 48 of 62 changes over 0.1 eV. Whether the flat cluster of six is the lower gave the observed wetting in 50 of 59 pairs, and wrongly said 'wets' in 9 and 'does not wet' in 0, while guessing that metals alone are wetted gets 50. No nitride, silica or passivated face was among these. The search can miss a form's lowest cluster, and the slab, its mesh or a sheet's cell can be too small. A search of twice the effort from another seed, on 25 random pairs whose surface mostly stays intact, ended over 0.1 eV lower for 8 of 129 structures and as much higher for 1 (by at most 1.2 eV, or 11% of that one's binding against free atoms). It found 6 forms that the first hadn't, and missed 3. With a denser mesh (and a metal one layer thicker) or a wider sheet, the binding per atom of 12 clusters of four against free atoms moved by at most 0.09 eV (2%). Heaped less flat moved by at most 0.11 eV (10% of its mean size), but for one case whose new search missed the lowest heap, by 2.0 eV."], "members": [{"member": "2 atoms", "r²SCAN+rVV10": 3.69, "PBEsol": 3.77, "rev-vdW-DF2": 3.59}, {"member": "3 atoms", "r²SCAN+rVV10": 3.27, "PBEsol": 3.33, "rev-vdW-DF2": 3.19}, {"member": "4 atoms", "r²SCAN+rVV10": 2.87, "PBEsol": 2.97, "rev-vdW-DF2": 2.83}, {"member": "5 atoms", "r²SCAN+rVV10": 2.71, "PBEsol": 2.79, "rev-vdW-DF2": 2.64}, {"member": "6 atoms", "r²SCAN+rVV10": 2.53, "PBEsol": 2.65, "rev-vdW-DF2": 2.51}], "agreement": {"margin": 0.04, "all methods": {"on_each_member's_sign": {"agree": 5, "disagree": 0}, "on_each_pair's_order": {"agree": 10, "disagree": 0}}, "PBEsol against r²SCAN+rVV10": {"on_each_member's_sign": {"agree": 5, "disagree": 0}, "on_each_pair's_order": {"agree": 10, "disagree": 0}, "mean_difference": 0.088, "mean_absolute_difference_as_percent_of_the_mean_size": 2.9, "mean_absolute_difference_in_changes_between_members_as_percent_of_their_mean_size": 4.9}, "rev-vdW-DF2 against r²SCAN+rVV10": {"on_each_member's_sign": {"agree": 5, "disagree": 0}, "on_each_pair's_order": {"agree": 10, "disagree": 0}, "mean_difference": -0.062, "mean_absolute_difference_as_percent_of_the_mean_size": 2.1, "mean_absolute_difference_in_changes_between_members_as_percent_of_their_mean_size": 6.9}}}]}